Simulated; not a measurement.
{"film": "amorphous In–Ga–Zn oxide (In:Ga:Zn = 1:1:2)", "defect": "an added N₂ molecule", "series": "N₂ molecules in amorphous In–Ga–Zn oxide (In:Ga:Zn = 1:1:2), from site to site", "method": "Plane-wave PAW DFT in our DFT code, at the one k-point (¼, ¼, ¼) and at the film's own fixed lattice. r²SCAN found the structures, with the middle of a smooth cutoff at 330 eV in the searches and then at 540 eV. HSE06, DD-PBE0 and HISS are single points at those structures, at 510 eV. DD-PBE0 has 1/ε∞ = 0.28 of exact exchange, by the film's calculated ε∞, and HISS is a double range-separated hybrid. An even number of electrons was relaxed without spin, and then tested for a lower magnetic state in r²SCAN, but not in the hybrids. \"HSE06, relaxed\" is no single point, but has each structure converged again in HSE06. At each charge DFT relaxed starting structures about the site. Where a first round of those gave a form of the wanted sort, with an even number of electrons, a learned potential proposed more. The lowest form of that sort was taken, which needn't be the lowest in the cell. Where hops were searched, it then settled, step by step, into any lower minimum that it reaches with its charge kept, either over less than 0.2 eV or, if that minimum is no hop away, by a way no higher than its lowest hop. The film wasn't annealed about it. Only whole, neutral N₂ was searched. The first starts lay within about 3.5 Å of the chosen O, and were followed wherever they relaxed to. No dispersion correction was added, which would lower a molecule's energy in the film. Its turning and rattling are treated as harmonic vibrations, which is crude in a wide void. A formation energy counts from the free molecule at rest. The edges are from a 2×2×2 mesh through Γ. Electrons that spread over more than a quarter of the atoms are the band's, and give no value. Atoms' charges and spins, lengths and harmonic wavenumbers are r²SCAN's, the last with all but the defect's own atoms held. A free energy adds the ideal gases, those atoms' modes and an O₂'s spin states, less the chosen O's three modes for each O of the film that those atoms include or replace, and no other change in the film's vibrations or edges. To see whether the glass itself had relaxed, each of r²SCAN's forms was undone and relaxed, which can miss a gain. A form one hop away wasn't, and may include one. It's the end of a hop that was recorded, and others may end lower. In, Ga and Zn count as bonded to O, F or N within 2.65, 2.35 and 2.5 Å, and to Cl within 0.35 more. Two anions are bonded within 2.1 Å, or 2.3 with Cl. A metal's count of O leaves out an added O₂. Its bond to O is broken or made if it passes that length by 0.15 Å on both sides. Coordinates are in Å from the middle of the defect's anions, or from the O that has most of a lone hole, as are a form's distances to the chosen site and to other forms. The film's change leaves out any atom that is added or taken out, with its bonds.", "film's_making": "The film is modelled by 8 cubic, periodic and stoichiometric cells of 162 atoms, with no surface and no hydrogen of their own. A learned potential cooled each from a melt, at 30 K/ps from 1,900 to 700 K, at no pressure. Most compositions were cooled more slowly, but those like this one then tend to crystallise. r²SCAN relaxed the cells to zero pressure, though a cube keeps a shear stress of about 1 GPa, and aged them: it put a vacancy (neutral, and +2) or a proton at each O, or a hydride beside each metal atom, relaxed, undid that and relaxed again, and kept any form that was over 0.04 eV lower with no O–O or metal–metal bond. A wider search can still find lower ones. A sputtered or ALD film isn't made so, and its structure may differ.", "known_errors": "At 30 sites of ten such defects in three compositions, r²SCAN's search was repeated with up to twice the starts and other random shakes. Of their 55 forms, 51 kept their energy within 0.05 eV. The other four differed by 0.3 to 0.5 eV (20 to 35% of r²SCAN's mean gap), two each way, so a search can miss a lower form. In cells four times as large, relaxed again in r²SCAN at the lower cutoff and with no new search, 55 formation energies moved by 0.13 eV, and 39 levels by 0.12 (root mean squares; both about 9% of that gap). Those of charged added O, of two holes and of two trapped electrons moved by up to 0.5. At the same structures, 16 r²SCAN levels differed in VASP by 0.04 eV, and 47 formation energies by 0.08 (root mean squares; 3 and 6% of that gap).", "lab_check": "No energy or level of this defect in an amorphous film was compared with a measurement, so those and their trends with composition are unchecked.", "cell": {"atoms": "In18 Ga18 Zn36 O90", "side_Å": 12.73, "film's_density_g/cm³": 5.67}, "site": "cell 8, site 100, an O that was chosen beside its cell's widest void", "cell's_gap_eV": {"r²SCAN": 1.32, "HSE06": 2.43, "DD-PBE0": 3.41, "HISS": 3.34, "HSE06, relaxed": 2.46}, "charges": [{"charge": "0", "starting_structures": "27", "it_is": "an N₂ molecule", "bonds": ["N–N at 1.098 Å"], "its_anions": [{"atom": "N", "its_metals_(and_how_many_O_each_has)": "none", "Bader_charge_e": -0.02}, {"atom": "N", "its_metals_(and_how_many_O_each_has)": "Zn at 2.49 Å (4 O)", "Bader_charge_e": -0.11}], "from_the_chosen_site_Å": 2.46, "film's_change": {"furthest_move": "Zn by 1.26 Å", "move_over_0.5_Å": "1 Zn", "bonds_broken": "3 Zn–O", "bonds_made": "2 Zn–O"}, "atoms_within_3.5_Å_xyz": "N -0.02 0.48 0.26; N 0.02 -0.48 -0.26; O -0.72 -2.01 1.58; O 1.30 0.20 2.31; O -0.50 1.67 -2.02; Zn 1.29 0.29 -2.32; O 2.54 -0.08 -0.80; O -2.40 1.26 0.45; Ga -2.19 0.99 -1.44; O -2.43 -0.91 -1.34; Ga 0.98 -1.60 2.27; Zn -0.93 -1.85 -2.12; In 2.60 1.29 0.96; Zn -0.27 0.84 3.28; O 1.87 -2.66 1.06; Zn 0.44 3.22 -1.10", "its_own_atoms'_wavenumbers_cm⁻¹": [2334, 348, 279, 250, 228, 136], "formation_energy_eV": {"r²SCAN": 1.62, "HSE06": 2.07, "DD-PBE0": 2.03, "HISS": 1.92, "HSE06, relaxed": 2.06}, "to_add_for_a_free_energy_eV": {"against": "1 bar of N₂", "100 °C": 0.64}}], "notes": ["At charge 0, this is the form into which it settled while its hops were searched, 0.06 eV under the first search's lowest in r²SCAN."], "note_on_the_runs": "A run of rough relaxations has up to four, with the time of all and the steps of the longest.", "run_times": ["rough r²SCAN relaxations of a search, in our DFT code, 9 runs (162 to 164 atoms): 62 to 844 s each on 4 vCPUs (AMD EPYC, Intel Xeon).", "relaxations with a learned potential, and not DFT (164 atoms): 7 s on one shared H100.", "r²SCAN relaxation and single point, in our DFT code, 4 runs (162 to 164 atoms): 228 to 519 s each on 8 vCPUs (AMD EPYC, Intel Xeon).", "single points in HSE06, DD-PBE0, HISS, with the search for lower states, in our DFT code, 2 runs (164 atoms): 46 to 49 s each on one H100.", "HSE06 relaxation and single point, in our DFT code, 2 runs (164 atoms): 23 to 24 s each on one H100.", "r²SCAN force constants by finite differences, in our DFT code, 3 runs (162 to 164 atoms): 321 to 588 s each on 8 vCPUs (Intel Xeon).", "the molecule N₂ in each method, with its modes, in our DFT code (2 atoms): 185 s on 8 vCPUs (Intel Xeon).", "rough r²SCAN relaxations of a search, in our DFT code (162 atoms): 45 s on 8 vCPUs (AMD EPYC).", "single points in HSE06, DD-PBE0, HISS, with the search for lower states, in our DFT code (162 atoms): 41 s on one H200.", "HSE06 relaxation and single point, in our DFT code (162 atoms): 23 s on one H200.", "single points in r²SCAN, HSE06, DD-PBE0, HISS, with the search for lower states, in our DFT code (162 atoms): 154 s on one H200.", "single points in HSE06, with the search for lower states, in our DFT code (162 atoms): 38 s on one H200."]}